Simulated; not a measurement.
{"material": "amorphous Si₇₈Mg₁₄Y₈ oxynitride with 37% N", "family": "silicate, aluminate and oxynitride glasses", "design": {"Al": 0, "Mg": 14, "Sr": 0, "La": 0, "Y": 8, "Sc": 0, "Ta": 0, "Ti": 0, "nitrogen": 37}, "nominal_atomic_percent": {"Si": 30.76, "Mg": 5.52, "Y": 3.15, "O": 38.16, "N": 22.41}, "method": "One small cell of this glass, which a learned potential quenched from the melt. r²SCAN in the DFT code relaxed the atoms without spin, in a cell whose volume the potential had set, and HSE06 was run on the result. A gap lies between a cell's highest filled and lowest empty levels at Γ, so tail and defect states count. The formation energy is from the elements' crystals and O₂ and N₂ molecules, with no correction. The quench is many orders of magnitude faster than any real melt's, and the glass has no hydrogen or pores, so a deposited film may be denser or lighter. This composition may crystallise, unmix or lose nitrogen when it is really melted.", "check_against_measurements": "None of these values has been checked against measurements.", "atoms_in_the_cell": {"Mg": 5, "N": 18, "O": 31, "Si": 25, "Y": 2}, "shows_crystalline_order": false, "formation_energy_ev_per_atom": -2.193, "r2scan_gap_ev": 3.659, "hse06_gap_ev": 4.622, "relaxation": {"converged": true, "steps": 8, "energy_change_ev": -0.139, "largest_force_left_ev_per_angstrom": 0.042}, "structure_from_the_learned_potential": {"cubic_cell_side_angstrom": 10.029, "positions_angstrom": {"Mg": [[0.631, 9.75, 1.95], [4.6, 5.833, 2.213], [0.856, 2.13, 4.291], [6.75, 3.49, 6.526], [9.563, 2.417, 1.506]], "N": [[5.51, 7.729, 6.218], [4.748, 9.949, 4.383], [3.092, 5.064, 3.619], [4.968, 0.669, 6.731], [7.882, 2.879, 0.524], [1.819, 3.651, 5.639], [3.255, 7.896, 2.909], [1.029, 6.069, 2.677], [5.885, 4.844, 1.033], [6.461, 6.764, 8.969], [1.721, 8.372, 0.614], [1.857, 10.023, 3.983], [7.045, 5.256, 5.5], [5.422, 9.037, 8.705], [6.687, 4.165, 8.452], [3.975, 9.96, 1.681], [7.478, 1.863, 7.68], [5.518, 1.603, 9.59]], "O": [[6.75, 1.956, 4.9], [0.244, 8.953, 6.11], [2.791, 4.909, 1.117], [9.969, 5.642, 6.884], [9.367, 4.122, 4.84], [4.355, 5.215, 5.847], [3.128, 0.834, 8.882], [1.026, 3.266, 2.564], [2.026, 3.324, 9.157], [4.289, 2.772, 4.918], [8.424, 6.192, 3.218], [9.362, 8.345, 2.414], [9.292, 1.512, 5.631], [4.138, 5.073, 8.917], [9.599, 6.457, 0.56], [7.913, 8.457, 7.347], [1.709, 7.294, 4.985], [10.014, 7.856, 8.554], [7.535, 3.849, 3.047], [4.378, 7.371, 0.603], [9.784, 3.224, 7.42], [3.33, 2.316, 1.029], [7.697, 9.633, 4.609], [5.59, 6.63, 3.761], [9.129, 1.364, 3.157], [9.712, 0.446, 8.029], [0.943, 1.275, 0.608], [6.685, 8.501, 1.209], [1.632, 5.96, 9.113], [5.73, 2.226, 2.147], [2.954, 8.98, 6.312]], "Si": [[4.533, 9.173, 5.961], [6.971, 2.561, 9.125], [2.297, 6.688, 3.641], [1.639, 8.902, 5.326], [5.613, 6.169, 5.332], [9.06, 1.747, 7.273], [8.176, 1.104, 4.465], [4.716, 1.466, 1.119], [3.33, 4.14, 5.107], [5.72, 5.16, 9.397], [6.736, 3.502, 1.656], [5.185, 1.43, 5.182], [3.257, 8.408, 1.239], [9.624, 6.78, 2.214], [4.742, 0.587, 8.442], [0.88, 7.258, 9.767], [2.269, 1.852, 9.893], [8.051, 4.87, 4.201], [2.678, 4.775, 9.517], [3.438, 9.623, 3.335], [9.466, 8.957, 7.495], [1.875, 4.598, 2.45], [5.794, 8.011, 0.001], [0.346, 4.257, 6.197], [6.38, 7.994, 7.677]], "Y": [[8.666, 5.508, 8.518], [7.138, 8.195, 3.245]]}}, "structure_relaxed_by_dft": {"cubic_cell_side_angstrom": 10.029, "positions_angstrom": {"Mg": [[0.729, 9.697, 1.94], [4.627, 5.821, 2.218], [0.795, 2.151, 4.274], [6.749, 3.497, 6.506], [9.561, 2.366, 1.502]], "N": [[5.518, 7.764, 6.208], [4.708, 9.989, 4.407], [3.105, 5.066, 3.613], [4.944, 0.666, 6.755], [7.912, 2.932, 0.482], [1.799, 3.722, 5.663], [3.245, 7.901, 2.922], [1.041, 6.044, 2.671], [5.895, 4.852, 1.001], [6.466, 6.749, 8.935], [1.773, 8.321, 0.604], [1.836, 10.015, 3.948], [7.007, 5.264, 5.463], [5.436, 9.034, 8.714], [6.642, 4.128, 8.432], [3.994, 9.955, 1.694], [7.471, 1.836, 7.678], [5.527, 1.604, 9.614]], "O": [[6.727, 1.966, 4.927], [0.218, 8.964, 6.084], [2.813, 4.875, 1.108], [9.861, 5.63, 6.951], [9.357, 4.141, 4.843], [4.318, 5.307, 5.845], [3.14, 0.806, 8.919], [1.035, 3.254, 2.553], [2.003, 3.288, 9.182], [4.302, 2.823, 5.02], [8.442, 6.195, 3.186], [9.423, 8.343, 2.43], [9.268, 1.511, 5.638], [4.115, 5.043, 8.899], [9.61, 6.465, 0.55], [7.916, 8.516, 7.363], [1.655, 7.283, 4.956], [0.032, 7.896, 8.555], [7.518, 3.874, 3.038], [4.43, 7.363, 0.626], [9.76, 3.225, 7.428], [3.344, 2.311, 1.045], [7.676, 9.641, 4.576], [5.586, 6.678, 3.742], [9.082, 1.425, 3.18], [9.739, 0.459, 8.025], [0.958, 1.233, 0.622], [6.747, 8.505, 1.17], [1.619, 5.914, 9.103], [5.747, 2.253, 2.134], [2.936, 8.957, 6.265]], "Si": [[4.515, 9.192, 5.969], [6.958, 2.531, 9.115], [2.289, 6.675, 3.635], [1.613, 8.893, 5.291], [5.604, 6.212, 5.309], [9.044, 1.739, 7.278], [8.149, 1.107, 4.479], [4.732, 1.477, 1.128], [3.317, 4.194, 5.14], [5.698, 5.157, 9.363], [6.761, 3.529, 1.63], [5.16, 1.442, 5.211], [3.297, 8.389, 1.247], [9.653, 6.777, 2.203], [4.757, 0.588, 8.467], [0.911, 7.244, 9.738], [2.284, 1.823, 9.921], [8.047, 4.89, 4.19], [2.668, 4.739, 9.518], [3.434, 9.623, 3.333], [9.477, 8.968, 7.502], [1.895, 4.58, 2.44], [5.833, 7.995, 10.023], [0.314, 4.289, 6.217], [6.392, 8.011, 7.667]], "Y": [[8.66, 5.306, 8.654], [7.177, 8.187, 3.208]]}}, "run_times": ["a learned potential's quench at 7 K/ps in LAMMPS, 4 melts to a run, 4 runs (398 to 401 atoms): 3,577 to 3,680 s each on 4 vCPUs (AMD EPYC, Intel Xeon).", "a learned potential's quench of 6 small cells in LAMMPS (81 atoms): 284 s on 4 vCPUs (AMD EPYC).", "r²SCAN relaxation, 6 runs (76 to 84 atoms): 20 to 64 s each on 16 vCPUs (AMD EPYC, Intel Xeon).", "r²SCAN single point, 6 runs (76 to 84 atoms): 5 to 21 s each on 16 vCPUs (AMD EPYC, Intel Xeon).", "HSE06 single point, 6 runs (76 to 84 atoms): 13 to 29 s each on 16 vCPUs (AMD EPYC, Intel Xeon)."]}